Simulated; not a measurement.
{"title": "Ordered monolayers of R–SH (R = 1H,1H,2H,2H-perfluorohexyl) on bare Ni(111)", "method": "Plane-wave PAW DFT in VASP 6.6.1, at 0 K with no vibrations. rev-vdW-DF2 relaxed the structures, and r²SCAN+rVV10, optB88-vdW and BEEF-vdW are single points on those. The three vdW-DFs use VASP's recommended PAW datasets at 500 eV, and r²SCAN+rVV10 harder ones at 600 eV. The single points have real-space projectors, a dipole correction and on a metal a finer mesh of k-points than the relaxations. Smearing is Gaussian, of 0.15 eV on a metal and otherwise 0.03, and energies are extrapolated to none. At each density, rigid molecules with extended chains were packed from random starts, the learned potential PET-MAD-S with D3 relaxed and varied the best of those, and DFT relaxed the lowest few. The free molecule is the lowest of up to four conformers, with its chain extended. The face is a ferromagnet, with collinear spins.", "known_errors": "This kind of calculation missed our marks against measured monolayers, each of which was compared at its measured density, or else at the one with the lowest energy per molecule. For 33 layers the change of work function was off by 0.5 to 0.6 eV (69 to 87%, by the functional), mostly too negative, which is about as poor as guessing one value. Only 8 of those were measured from a clean face, and there rev-vdW-DF2 was off by 0.4 eV (56%). The tilts of 22 were off by 23° (109%), mostly too large. The thicknesses of 13 were off by 18%, and the densities of 18 by 19%, both mostly too small. The energies are unchecked. A second, harder search of 55 random layers found a packing over 0.1 eV lower for 3 of them, by up to 0.3 eV (16%). It moved their changes of work function, which depend strongly on the packing, by about 0.14 eV (12%) on average, and by up to 1.6 eV. Finer k-points moved 16 layers' energies by at most 0.02 eV (0.3% on average). The layer is a perfect crystal with at most three molecules in its cell, on a flat face. So small a cell can space the heads unevenly, which overstates a layer's crowding. A real layer has disordered chains, domains and pinholes, and may rebuild the face, as thiolates do on Cu, Ag and Au by binding adatoms. The search started from the stated form of the head, with acidic protons free to move, so another form may be lower. No barrier to forming the layer, or to its falling apart, was calculated. The energies leave out the entropy that a gas loses on binding, and any solvent, so they don't by themselves say which density forms. ", "face": {"name": "bare Ni(111)", "made": "The slab was cut from the bulk crystal, with 4 atomic layers. The lowest 2 are held at the bulk's places. It keeps the lattice constants of r²SCAN+rVV10, and was relaxed again in each layer's own cell."}, "molecule": {"formula": "C₆H₅F₉S", "smiles": "SCCC(F)(F)C(F)(F)C(F)(F)C(F)(F)F", "R": "1H,1H,2H,2H-perfluorohexyl"}, "equation": "R–SH → RS* + ½ H₂", "notation": "* marks what is on the face, and a negative energy is downhill from the clean face and the gas. A tilt is from the face's normal, and the thickness runs from the clean face's highest atom to each molecule's highest, both other than H, and is averaged over the cell's molecules. The change of work function is that of the vacuum level over the face, against that under the slab. The change of moment is the whole cell's spin less the clean slab's, and is uncertain by about 0.2 μB, a third of a thiolate's.", "layers": [{"molecules_per_nm²": 3.21, "area_per_molecule_Å²": 31.2, "molecules_in_the_cell": 1, "k_points": "7×9, and 5×6 in r²SCAN+rVV10", "energy_of_the_equation_per_molecule_eV": {"rev-vdW-DF2": -2.19, "r²SCAN+rVV10": -2.4, "optB88-vdW": -2.43, "BEEF-vdW": -1.79}, "energy_per_area_in_rev-vdW-DF2_eV_per_nm²": -7.0, "change_of_work_function_eV": {"rev-vdW-DF2": -0.09, "r²SCAN+rVV10": 0.0, "optB88-vdW": -0.05, "BEEF-vdW": 0.08}, "change_of_moment_per_molecule_μB": {"rev-vdW-DF2": -0.6, "r²SCAN+rVV10": -0.2, "optB88-vdW": -0.6, "BEEF-vdW": -0.5}, "work_function_of_the_clean_slab_eV": {"rev-vdW-DF2": 5.36, "r²SCAN+rVV10": 5.01, "optB88-vdW": 5.39, "BEEF-vdW": 5.27}, "tilt_of_each_tail_degrees": [47], "thickness_Å": 8.1, "gauche_bonds_within_the_cell's_tails": 0, "each_molecule's_bonds_to_the_face_Å": ["S–Ni 2.16, S–Ni 2.16, S–Ni 2.65"], "packings_relaxed_with_the_potential": 56, "DFT's_other_packings_above_it_eV_per_molecule": [0.01, 0.08]}, {"molecules_per_nm²": 2.75, "area_per_molecule_Å²": 36.4, "molecules_in_the_cell": 1, "k_points": "7×7, and 5×5 in r²SCAN+rVV10", "energy_of_the_equation_per_molecule_eV": {"rev-vdW-DF2": -2.05, "r²SCAN+rVV10": -2.2, "optB88-vdW": -2.23, "BEEF-vdW": -1.61}, "energy_per_area_in_rev-vdW-DF2_eV_per_nm²": -5.6, "change_of_work_function_eV": {"rev-vdW-DF2": -0.22, "r²SCAN+rVV10": -0.14, "optB88-vdW": -0.2, "BEEF-vdW": -0.04}, "change_of_moment_per_molecule_μB": {"rev-vdW-DF2": -0.5, "r²SCAN+rVV10": -0.2, "optB88-vdW": -0.5, "BEEF-vdW": -0.4}, "work_function_of_the_clean_slab_eV": {"rev-vdW-DF2": 5.36, "r²SCAN+rVV10": 5.02, "optB88-vdW": 5.38, "BEEF-vdW": 5.27}, "tilt_of_each_tail_degrees": [47], "thickness_Å": 8.3, "gauche_bonds_within_the_cell's_tails": 0, "each_molecule's_bonds_to_the_face_Å": ["S–Ni 2.16, S–Ni 2.17"], "packings_relaxed_with_the_potential": 53, "DFT's_other_packings_above_it_eV_per_molecule": [0.06, 0.06], "doubts": ["Some of these results are doubtful; see the notes after them."], "notes_on_the_results": {"doubts": ["The layer's relaxation hadn't ended, at a largest force of 0.06 eV/Å."]}}, {"molecules_per_nm²": 2.4, "area_per_molecule_Å²": 41.6, "molecules_in_the_cell": 1, "k_points": "7×7, and 5×5 in r²SCAN+rVV10", "energy_of_the_equation_per_molecule_eV": {"rev-vdW-DF2": -2.14, "r²SCAN+rVV10": -2.34, "optB88-vdW": -2.33, "BEEF-vdW": -1.72}, "energy_per_area_in_rev-vdW-DF2_eV_per_nm²": -5.1, "change_of_work_function_eV": {"rev-vdW-DF2": -0.65, "r²SCAN+rVV10": -0.56, "optB88-vdW": -0.6, "BEEF-vdW": -0.5}, "change_of_moment_per_molecule_μB": {"rev-vdW-DF2": -0.6, "r²SCAN+rVV10": -0.4, "optB88-vdW": -0.7, "BEEF-vdW": -0.6}, "work_function_of_the_clean_slab_eV": {"rev-vdW-DF2": 5.36, "r²SCAN+rVV10": 5.0, "optB88-vdW": 5.39, "BEEF-vdW": 5.27}, "tilt_of_each_tail_degrees": [64], "thickness_Å": 7.2, "gauche_bonds_within_the_cell's_tails": 0, "each_molecule's_bonds_to_the_face_Å": ["S–Ni 2.13, S–Ni 2.15, S–Ni 2.26"], "packings_relaxed_with_the_potential": 71, "DFT's_other_packings_above_it_eV_per_molecule": [0.01, 0.08]}], "between_the_densities": {"molecules_per_nm²_with_the_lowest_energy_per_molecule": {"rev-vdW-DF2": 3.21, "r²SCAN+rVV10": 3.21, "optB88-vdW": 3.21, "BEEF-vdW": 3.21}, "one_density_is_within_0.05_eV_of_the_lowest_in_every_method": true, "energy_of_each_added_molecule_eV": {"from 2.40 to 2.75 per nm²": {"rev-vdW-DF2": -1.4, "r²SCAN+rVV10": -1.2, "optB88-vdW": -1.5, "BEEF-vdW": -0.8}, "from 2.75 to 3.21 per nm²": {"rev-vdW-DF2": -3.0, "r²SCAN+rVV10": -3.6, "optB88-vdW": -3.6, "BEEF-vdW": -2.9}}, "note": "An added molecule's energy is a small difference between two layers, which magnifies their errors several times."}, "structure_of_one_layer": {"molecules_per_nm²": 3.21, "cell_Å": [[-1.225, 6.366, 0.0], [-4.901, 0.0, 0.0], [0.0, 0.0, 36.0]], "atoms_Å": ["Ni -4.90 1.41 1.00 held", "Ni -3.68 0.71 3.00 held", "Ni -3.68 6.37 5.02", "Ni -2.44 5.63 6.99", "Ni -1.23 3.54 1.00 held", "Ni -4.90 2.83 3.00 held", "Ni -3.67 2.12 5.02", "Ni -2.41 1.43 7.11", "Ni -2.45 5.66 1.00 held", "Ni -1.23 4.95 3.00 held", "Ni -4.90 4.25 5.03", "Ni -3.67 3.53 7.00", "Ni -2.45 1.41 1.00 held", "Ni -1.23 0.71 3.00 held", "Ni -6.12 6.36 5.01", "Ni -4.90 5.62 7.10", "Ni -3.68 3.54 1.00 held", "Ni -2.45 2.83 3.00 held", "Ni -1.23 2.12 5.03", "Ni -4.90 1.43 7.00", "Ni -4.90 5.66 1.00 held", "Ni -3.68 4.95 3.00 held", "Ni -2.45 4.24 5.00", "Ni -1.22 3.53 7.02", "S -4.48 6.83 8.85", "C -3.23 5.98 9.94", "C -3.93 4.83 10.66", "C -2.99 4.09 11.59", "F -2.37 4.98 12.45", "F -1.98 3.48 10.86", "C -3.70 3.01 12.44", "F -4.71 3.62 13.13", "F -4.25 2.09 11.57", "C -2.84 2.23 13.48", "F -2.31 3.11 14.38", "F -1.82 1.59 12.82", "C -3.58 1.12 14.30", "F -2.69 0.54 15.14", "F -4.58 1.65 15.03", "F -4.08 0.17 13.48", "H -2.38 5.62 9.33", "H -2.88 6.75 10.64", "H -4.33 4.10 9.92", "H -4.78 5.20 11.25"]}, "run_times": ["rev-vdW-DF2 relaxation of a molecule in VASP, with the learned potential PET-MAD-S choosing the steps (21 atoms): 427 s on 32 vCPUs (AMD EPYC).", "single points of a molecule in VASP, in rev-vdW-DF2, optB88-vdW, BEEF-vdW (21 atoms): 1,040 s on 32 vCPUs (AMD EPYC).", "single points of a molecule in VASP, in r²SCAN+rVV10 (21 atoms): 209 s on 32 vCPUs (AMD EPYC).", "rev-vdW-DF2 relaxation of a molecule in VASP, with the learned potential PET-MAD-S choosing the steps (2 atoms): 160 s on 8 vCPUs (AMD EPYC).", "single points of a molecule in VASP, in rev-vdW-DF2, optB88-vdW, BEEF-vdW (2 atoms): 206 s on 8 vCPUs (AMD EPYC).", "single points of a molecule in VASP, in r²SCAN+rVV10 (2 atoms): 183 s on 8 vCPUs (AMD EPYC).", "search over packings with the learned potential PET-MAD-S and D3, 3 runs (44 to 52 atoms): 162 to 411 s each on 16 vCPUs (AMD EPYC, Intel Xeon).", "rev-vdW-DF2 relaxation in VASP, with the learned potential PET-MAD-S choosing the steps, 16 runs (24 to 48 atoms): 1,727 to 33,175 s each on 16 vCPUs (AMD EPYC, Intel Xeon).", "single points in VASP, in rev-vdW-DF2, optB88-vdW, BEEF-vdW, with spin, 10 runs (24 to 52 atoms): 4,852 to 14,833 s each on 32 vCPUs (AMD EPYC, Intel Xeon).", "single points in VASP, in r²SCAN+rVV10, with spin, 6 runs (24 to 52 atoms): 5,745 to 14,967 s each on 32 vCPUs (AMD EPYC, Intel Xeon).", "rev-vdW-DF2 relaxation in VASP, with the learned potential PET-MAD-S choosing the steps, 3 runs (52 atoms): 19,003 to 21,862 s each on 32 vCPUs (AMD EPYC, Intel Xeon)."]}